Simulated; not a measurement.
{"formula": "Cs2Rb3AtO6", "space_group": "C2/m", "property": "band gap", "method": {"name": "HSE06, without phonons or spin–orbit coupling, but for the values that name the coupling", "program": "dft", "known_error": "In our tests on 150 semiconductors to which it gave 1 to 4 eV, HSE06 missed the measured gap by 0.3 eV on average, and was up to about 1 eV too narrow in ionic ones."}, "notes": ["The change that spin–orbit coupling makes to the gap is from HSE06 made self-consistent with it.", "The remaining notes are on the crystal's structure and ground state.", "Nearly all the compounds of At from which the hull is built are copies of like elements' compounds, so a missing competing phase is likelier than usual.", "Spin–orbit coupling, left out unless a result names it, is strong in At. In our r²SCAN tests it raised four astatides' formation energies by 0.2 eV per At atom, lowered KAtF₄'s by as much, and narrowed the astatides' gaps by up to 0.9 eV."], "structure": {"cell": {"a": 6.894, "b": 11.811, "c": 6.851, "beta": 112.02}, "sites": [["Cs", "4g", 0, 0.3232, 0], ["Rb", "2a", 0, 0, 0], ["Rb", "4h", 0, 0.1653, 0.5], ["At", "2d", 0, 0.5, 0.5], ["O", "4i", 0.3289, 0, 0.6841], ["O", "8j", 0.1886, 0.3789, 0.6853]], "relaxed_in": "r²SCAN", "starting_structure": "a guess, made by putting other elements into another crystal's structure, with its cell estimated from like compounds, by learned potentials and a fit to DFT's volumes"}, "values": {"band_gap_eV": 2.61, "gap_type": "direct", "valence_top_at": "Γ", "conduction_bottom_at": "Γ", "least_direct_gap_eV": 2.61, "band_gap_with_spin_orbit_eV": 2.65, "least_direct_gap_with_spin_orbit_eV": 2.65}, "ground_state": {"method": "r²SCAN", "program": "dft", "energy_above_hull_meV_per_atom": 0, "band_gap_eV": 1.57, "band_gap_with_spin_orbit_eV": 1.6, "magnetic_order": "none"}, "run_times": {"this_property": ["HSE06 single point with band energies, 2 runs (12 atoms): 10 s (20 k-points, bands at 1 k-point) and 26 s (36 k-points, bands at 3 k-points) on 16 vCPUs.", "HSE06+SOC single point with band energies (12 atoms, 20 k-points, bands at 1 k-point): 2.9 min on 16 vCPUs (AMD EPYC).", "Together these used 56 vCPU-minutes."]}}